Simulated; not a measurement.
{"material": "I-42m Cu₂WS₄(001) on I-42m Cu₂ZnGeS₄(001)", "family": "junctions of semiconductors and insulators", "design": {"substrate": "Cu2ZnGeS4", "film": "Cu2WS4", "fit": 1}, "method": "One abrupt interface between two stoichiometric slabs in vacuum, at 0 K, with the film strained to the substrate. Indices are on the axes of each space group's standard setting. Each crystal was relaxed beforehand in r²SCAN+rVV10 in VASP. The learned potential PET-MAD ranked its faces and endings, and with D3 chose the arrangement, and but for magnetic metals and some other magnets set the film's thinning and inner displacements and each slab's far face, which DFT holds as they are. r²SCAN+rVV10 in our DFT code (PAW, 480 eV, dipole correction) relaxed up to 6 Å on each side of the interface, and the same atoms of each slab alone, for up to three pairs of endings. The values are those of the pair with the highest work of separation less the cost of its two cuts, which is the potential's less what the bare slabs gain in DFT. Band edges are those of the unstrained bulk crystals in HSE06, plus any spin–orbit shift from r²SCAN in VASP, lined up by the atoms' potentials in each slab's middle, and followed to the interface along any field there.", "check_against_measurements": {"summary": "The valence offsets were compared with published measurements on 103 pairs, whatever face was measured, and the conduction offsets on 40, many of them derived from measured gaps. They were 0.91 and 0.93 eV off (root mean square). Half of the valence offsets were within 0.38 eV, but 19 missed by over 1 eV, and the worst by 3.9 eV. Sorted afterwards, those with a face that is said to be made neutral by a partly filled plane, or with a warning of a field, did no better than predicting no change, and those with a gap of over 6 eV were about 1.2 eV off. The work and the dipole are unchecked. About a fifth of the library was added after this comparison: most of its magnets, ordered alloys and semimetals, every crystal of over 24 atoms, and those with Pr, Nd or a noble gas.", "properties": {"valence offset": {"bar": "missed, with a mean error in a change of 0.92 eV, against a bar of 0.35 and 1.76 for predicting no change", "least_change_taken_as_resolved": "0.95 eV"}, "conduction offset": {"bar": "missed, with a mean error in a change of 0.70 eV, against a bar of 0.35 and 1.42 for predicting no change", "least_change_taken_as_resolved": "0.95 eV"}}}, "warnings": ["Nothing tests how far the two crystals would react in time, or whether this interface could be grown. Other faces, endings or oxygen contents can give very different values."], "caution": "Some of these results are doubtful; see the notes after them.", "substrate": {"formula": "Cu2ZnGeS4", "space_group": "I-42m", "lattice_lengths_A": [5.262, 5.262, 10.58], "face": "(001)", "cells_in_the_ending": 1, "outer_planes_before_relaxing": "Cu, S₂ at 1.3 Å, ZnGe at 2.6 Å (the cut goes through a plane of Cu₂, and leaves it partly filled, with Cu)", "on_the_relaxed_bare_face": "each element's outermost atom lies at a depth of 0.0 Å for Cu, 0.3 Å for S, 1.6 Å for Zn and 1.7 Å for Ge", "hse06_gap_eV": 1.66, "r2scan_rvv10_gap_without_spin_orbit_coupling_eV": 0.8, "spin_orbit_coupling_included": true, "bare_ionisation_energy_eV": 5.41, "bare_electron_affinity_eV": 3.75}, "film": {"formula": "Cu2WS4", "space_group": "I-42m", "lattice_lengths_A": [5.397, 5.397, 10.104], "face": "(001)", "cells_in_the_ending": 1, "outer_planes_before_relaxing": "S₂, Cu₂W at 1.3 Å, S₂ at 2.6 Å", "on_the_relaxed_bare_face": "each element's outermost atom lies at a depth of 0.0 Å for S, 1.3 Å for W and 1.3 Å for Cu", "note": "The lattice lengths are the unstrained crystal's, and the bare levels the strained film's.", "hse06_gap_eV": 2.3, "r2scan_rvv10_gap_without_spin_orbit_coupling_eV": 1.61, "spin_orbit_coupling_included": true, "bare_ionisation_energy_eV": 6.35, "bare_electron_affinity_eV": 4.05}, "fit": "1 cell of Cu₂WS₄(001) on 1 of Cu₂ZnGeS₄(001), with [100] along [100], in 27.7 Å² and 68 atoms; the film is strained by −2.5% and −2.5% in the plane and +3.2% along its normal", "values": {"valence_offset_eV": -1.59, "conduction_offset_eV": -0.95, "work_of_separation_J_per_m2": 0.69, "shortest_distance_across_A": 2.3, "interface_dipole_eV": -0.65, "alignment": "staggered (type II), with the lower conduction edge in Cu₂WS₄ and the higher valence edge in Cu₂ZnGeS₄"}, "standard_errors": {"valence_offset_eV": 0.2, "conduction_offset_eV": 0.2, "interface_dipole_eV": 0.2}, "definitions": {"valence_offset_eV": "The film's valence edge less the substrate's.", "conduction_offset_eV": "The film's conduction edge less the substrate's.", "work_of_separation_J_per_m2": "The energy to part the interface into two relaxed slabs, with the film still strained.", "shortest_distance_across_A": "The shortest distance between an atom of the substrate and one of the film.", "interface_dipole_eV": "How far joining raises the film's levels against the substrate's, from where a common vacuum level puts them.", "standard_errors": "Rough allowances for tied endings, a field in a slab, charge in r²SCAN's bands or a semimetal's gap on the k-mesh. They aren't statistical, and leave out the method's own error."}, "search": ["the learned potential PET-MAD, with D3's dispersion, relaxed 32 placings, and has a work of separation of 0.79 J/m² for this one", "Cu₂ZnGeS₄ ends, before relaxing and in one cell of its face, in Cu, S₂ at 1.3 Å, ZnGe at 2.6 Å (the cut goes through a plane of Cu₂, and leaves it partly filled, with Cu)", "Cu₂WS₄ ends, before relaxing and in one cell of its face, in S₂, Cu₂W at 1.3 Å, S₂ at 2.6 Å"], "other_endings": [], "bonding": "shortest distance across 2.30 Å (S–Cu, the film's atom first); contacts within 1.17 times their covalent radii and 0.7 Å of both atoms' shortest: S–Cu 7.2 per nm² at 2.30 Å, W–Cu 3.6 per nm² at 2.80 Å", "structure": {"cell_A": [[5.262, 0.0, 0.0], [0.0, 5.262, 0.0], [0.0, 0.0, 60.48]], "symbols": "Cu S S Zn Ge S S Cu Cu S S Zn Ge S S Cu Cu S S Zn Ge S S Cu Cu S S Zn Ge S S Cu Cu S S Zn Ge S S Cu S S Cu Cu W S S S S Cu Cu W S S S S Cu Cu W S S S S Cu Cu W S S", "substrate_atoms": 40, "positions_from_the_learned_potential_A": [[2.62, 0.0, 7.71], [1.22, 1.54, 7.97], [4.03, 3.74, 7.97], [5.26, 0.0, 9.3], [2.63, 2.63, 9.35], [1.36, 3.93, 10.7], [3.9, 1.35, 10.7], [0.0, 2.63, 11.98], [2.63, 0.0, 12.0], [3.99, 3.99, 13.3], [1.28, 1.28, 13.3], [2.63, 2.63, 14.64], [0.0, 0.0, 14.64], [3.99, 1.28, 15.99], [1.28, 3.99, 15.99], [2.63, 0.0, 17.29], [0.0, 2.63, 17.29], [1.36, 1.36, 18.59], [3.91, 3.91, 18.59], [0.0, 0.0, 19.93], [2.63, 2.63, 19.93], [1.36, 3.91, 21.28], [3.91, 1.36, 21.28], [0.0, 2.63, 22.58], [2.63, 0.0, 22.58], [3.99, 3.99, 23.88], [1.28, 1.28, 23.88], [2.63, 2.63, 25.22], [0.0, 0.0, 25.22], [3.99, 1.28, 26.57], [1.28, 3.99, 26.57], [2.64, 5.25, 27.88], [0.0, 2.63, 27.89], [1.36, 1.35, 29.16], [3.9, 3.9, 29.16], [0.01, 5.26, 30.54], [2.64, 2.62, 30.54], [1.3, 3.83, 31.84], [3.97, 1.42, 31.84], [2.63, 5.25, 32.99], [1.27, 3.9, 52.77], [3.99, 1.35, 52.77], [0.0, 5.25, 51.44], [2.63, 2.62, 51.43], [5.26, 2.62, 51.45], [1.26, 1.35, 50.12], [3.99, 3.89, 50.12], [3.9, 1.26, 47.51], [1.36, 3.98, 47.5], [2.63, 2.62, 46.18], [5.26, 5.25, 46.18], [2.63, 5.25, 46.18], [3.9, 3.98, 44.86], [1.36, 1.26, 44.86], [1.26, 3.89, 42.29], [3.99, 1.35, 42.29], [5.26, 5.25, 40.97], [2.63, 2.62, 40.97], [5.26, 2.62, 40.97], [1.27, 1.35, 39.65], [3.99, 3.89, 39.64], [3.9, 1.27, 37.06], [1.36, 3.97, 37.05], [2.64, 2.62, 35.74], [0.0, 5.26, 35.76], [2.64, 5.25, 35.75], [3.94, 3.96, 34.41], [1.33, 1.28, 34.42]], "relaxed_positions_A": [[2.62, 0.0, 7.71], [1.22, 1.54, 7.97], [4.03, 3.74, 7.97], [5.26, 0.0, 9.3], [2.63, 2.63, 9.35], [1.36, 3.93, 10.7], [3.9, 1.35, 10.7], [0.0, 2.63, 11.98], [2.63, 0.0, 12.0], [3.99, 3.99, 13.3], [1.28, 1.28, 13.3], [2.63, 2.63, 14.64], [0.0, 0.0, 14.64], [3.99, 1.28, 15.99], [1.28, 3.99, 15.99], [2.63, 0.0, 17.29], [0.0, 2.63, 17.29], [1.36, 1.36, 18.59], [3.91, 3.91, 18.59], [0.0, 0.0, 19.93], [2.63, 2.63, 19.93], [1.36, 3.91, 21.28], [3.91, 1.36, 21.28], [0.0, 2.63, 22.58], [2.63, 0.0, 22.58], [3.99, 3.99, 23.88], [1.28, 1.28, 23.88], [2.63, 2.63, 25.22], [0.0, 0.0, 25.22], [3.99, 1.28, 26.57], [1.28, 3.99, 26.57], [2.63, 5.26, 27.87], [0.0, 2.63, 27.88], [1.36, 1.35, 29.17], [3.9, 3.91, 29.17], [0.0, 5.26, 30.52], [2.63, 2.63, 30.53], [1.28, 3.81, 31.86], [3.99, 1.44, 31.86], [2.63, 5.26, 32.93], [1.28, 3.9, 52.69], [3.99, 1.35, 52.69], [0.01, 5.26, 51.36], [2.63, 2.62, 51.36], [5.26, 2.63, 51.37], [1.27, 1.36, 50.04], [3.99, 3.9, 50.04], [3.9, 1.26, 47.43], [1.36, 3.98, 47.43], [2.63, 2.62, 46.1], [5.26, 5.26, 46.1], [2.63, 5.25, 46.1], [3.91, 3.98, 44.78], [1.36, 1.26, 44.78], [1.27, 3.9, 42.21], [3.99, 1.35, 42.21], [5.26, 5.25, 40.89], [2.63, 2.63, 40.89], [5.26, 2.62, 40.89], [1.28, 1.35, 39.57], [3.99, 3.89, 39.57], [3.92, 1.28, 37.02], [1.35, 3.96, 37.02], [2.64, 2.62, 35.68], [0.0, 5.25, 35.7], [2.63, 5.26, 35.73], [3.92, 3.99, 34.37], [1.35, 1.26, 34.37]], "largest_force_eV_per_A": 0.016}, "notes_on_the_results": {"known_limit": "Our DFT code often warns that a k-mesh, which is shifted off Γ, lacks the crystal's symmetry. For 107 bulk crystals with that warning, the HSE06 gaps were within 0.1 eV of VASP's. Its effect on the slabs is untested. ", "warnings": ["Cu₂ZnGeS₄'s bare levels, and so the dipole, are those of its partly filled plane, and may be far from a real surface's. So may the line-up, where the crystals hardly bond.", "In the slab of Cu₂WS₄, the elements' potentials have shifted from the bulk's by amounts that differ by 0.34 eV, and their mean places its edges.", "In r²SCAN's narrower gaps the two crystals' bands overlap, so charge that passes between them may make the offsets too small."]}, "run_times": ["structure search with the learned potential PET-MAD and D3 (68 atoms): 154 s on 16 vCPUs (AMD EPYC).", "r²SCAN+rVV10 potentials and edges of a bulk crystal in our DFT code, 2 runs (7 to 8 atoms): 7 to 9 s each on 16 vCPUs (AMD EPYC).", "HSE06 band edges of a bulk crystal in our DFT code, 2 runs (7 to 8 atoms): 12 to 18 s each on 16 vCPUs (AMD EPYC).", "r²SCAN+rVV10 relaxation of a slab in our DFT code, 3 runs (28 to 68 atoms): 53 to 278 s each on 16 vCPUs (Intel Xeon).", "r²SCAN+rVV10 single point of a slab in our DFT code, 3 runs (28 to 68 atoms): 48 to 85 s each on 16 vCPUs (Intel Xeon)."]}